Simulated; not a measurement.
{"formula": "RaSr2OsO6(O2)", "space_group": "P2/m", "property": "Bader charges", "method": {"name": "r²SCAN, with Bader's analysis of the density", "program": "our DFT code", "known_error": "In our tests on over 100 crystals, our DFT code's and VASP's mean charges of an element differed by 0.01 e in the median, and by about 0.3 e at most, in perchlorates, where our DFT code's match a calculation with all the electrons."}, "notes": ["Sites are numbered by element in the order of the structure's list, and are given only where an element's atoms differ by 0.05 e or more.", "A Bader charge is not an oxidation state: in a salt it's usually smaller, and in an alloy it also counts how the atoms share the space.", "Our own script averages the atoms' charges, and gives any maximum of the density on a bond between two like atoms of a non-metal or metalloid to those atoms.", "The values leave out spin–orbit coupling.", "The remaining notes are on the crystal's structure and ground state.", "Nearly all the compounds of Ra from which the hull is built are copies of like elements' compounds, so a missing competing phase is likelier than usual."], "caution": "The crystal's structure or ground state is in some doubt; see the notes after the results.", "values": {"mean_charges_e": {"Ra": 1.67, "Sr": 1.64, "Os": 2.9, "O": -0.98}, "charges_of_unlike_sites_e": {"O1": -1.08, "O2": -0.77, "O3": -1.04}, "mean_basin_volumes_Å3": {"Ra": 25.8, "Sr": 15.7, "Os": 8.8, "O": 13.0}}, "structure": {"cell": {"a": 4.46, "b": 5.478, "c": 7.281, "beta": 107.49}, "sites": [["Ra", "1a", 0, 0, 0], ["Sr", "2n", 0.3271, 0.5, 0.7067], ["Os", "1g", 0.5, 0, 0.5], ["O", "2m", 0.3874, 0, 0.7283], ["O", "2n", 0.1677, 0.5, 0.0065], ["O", "4o", 0.2111, 0.2413, 0.394]], "relaxed_in": "r²SCAN", "starting_structure": "a guess, made by putting other elements into another crystal's structure, with its cell estimated from like compounds, by learned potentials and a fit to DFT's volumes"}, "ground_state": {"method": "r²SCAN", "program": "our DFT code", "energy_above_hull_meV_per_atom": 3, "magnetic_order": "none"}, "notes_on_the_results": {"notes": ["The remaining notes are on the crystal's structure and ground state.", "In r²SCAN, a gap as narrow as this crystal's is often half the real one, or less."]}, "run_times": {"this_property": ["Our DFT code, r²SCAN single point with Bader charges (12 atoms, 216 k-points): 35 s on 4 vCPUs (Intel Xeon)."]}}